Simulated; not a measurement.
{"material": "P2₁/c Ca₃WO₆(10-1) on P-4m2 AlInAs₂(112) [zincblende (110)]", "family": "junctions of semiconductors and insulators", "design": {"substrate": "AlInAs2", "film": "Ca3WO6", "fit": 1}, "method": "One abrupt interface between two stoichiometric slabs in vacuum, at 0 K, with the film strained to the substrate. Indices are on the axes of each space group's standard setting. Each crystal was relaxed beforehand in r²SCAN+rVV10 in VASP. The learned potential PET-MAD ranked its faces and endings, and with D3 chose the arrangement, and but for magnetic metals and some other magnets set the film's thinning and inner displacements and each slab's far face, which DFT holds as they are. r²SCAN+rVV10 in our DFT code (PAW, 480 eV, dipole correction) relaxed up to 6 Å on each side of the interface, and the same atoms of each slab alone, for up to three pairs of endings. The values are those of the pair with the highest work of separation less the cost of its two cuts, which is the potential's less what the bare slabs gain in DFT. Band edges are those of the unstrained bulk crystals in HSE06, plus any spin–orbit shift from r²SCAN in VASP, lined up by the atoms' potentials in each slab's middle, and followed to the interface along any field there.", "check_against_measurements": {"summary": "The valence offsets were compared with published measurements on 103 pairs, whatever face was measured, and the conduction offsets on 40, many of them derived from measured gaps. They were 0.91 and 0.93 eV off (root mean square). Half of the valence offsets were within 0.38 eV, but 19 missed by over 1 eV, and the worst by 3.9 eV. Sorted afterwards, those with a face that is said to be made neutral by a partly filled plane, or with a warning of a field, did no better than predicting no change, and those with a gap of over 6 eV were about 1.2 eV off. The work and the dipole are unchecked. About a fifth of the library was added after this comparison: most of its magnets, ordered alloys and semimetals, every crystal of over 24 atoms, and those with Pr, Nd or a noble gas.", "properties": {"valence offset": {"bar": "missed, with a mean error in a change of 0.92 eV, against a bar of 0.35 and 1.76 for predicting no change", "least_change_taken_as_resolved": "0.95 eV"}, "conduction offset": {"bar": "missed, with a mean error in a change of 0.70 eV, against a bar of 0.35 and 1.42 for predicting no change", "least_change_taken_as_resolved": "0.95 eV"}}}, "warnings": ["AlInAs₂ is a small ordered cell, which stands for a crystal whose mixed atoms are usually disordered. Its gap and band edges may differ from a random one's by a few tenths of an eV.", "Nothing tests how far the two crystals would react in time, or whether this interface could be grown. Other faces, endings or oxygen contents can give very different values."], "substrate": {"formula": "AlInAs2", "space_group": "P-4m2", "lattice_lengths_A": [4.14, 4.14, 5.898], "face": "(112)", "cells_in_the_ending": 1, "outer_planes_before_relaxing": "AlInAs₂, AlInAs₂ at 2.2 Å", "on_the_relaxed_bare_face": "each element's outermost atom lies at a depth of 0.0 Å for As, 0.7 Å for In and 0.8 Å for Al", "hse06_gap_eV": 1.4, "r2scan_rvv10_gap_without_spin_orbit_coupling_eV": 1.22, "spin_orbit_coupling_included": true, "bare_ionisation_energy_eV": 5.35, "bare_electron_affinity_eV": 3.95}, "film": {"formula": "Ca3WO6", "space_group": "P2_1/c", "lattice_lengths_A": [5.518, 5.811, 9.664], "face": "(10-1)", "cells_in_the_ending": 1, "outer_planes_before_relaxing": "O₂, O at 0.5 Å, Ca₃W at 1.2 Å, O₂ at 2.0 Å", "on_the_relaxed_bare_face": "each element's outermost atom lies at a depth of 0.0 Å for O, 0.8 Å for Ca and 1.2 Å for W", "note": "The lattice lengths are the unstrained crystal's, and the bare levels the strained film's.", "hse06_gap_eV": 4.62, "r2scan_rvv10_gap_without_spin_orbit_coupling_eV": 3.63, "spin_orbit_coupling_included": true, "bare_ionisation_energy_eV": 7.14, "bare_electron_affinity_eV": 2.52}, "fit": "1 cell of Ca₃WO₆(10-1) on 1 of AlInAs₂(112), with [010] along [1-10], in 48.7 Å² and 114 atoms; the film is strained by +4.3% and +0.7% in the plane and −1.7% along its normal", "values": {"valence_offset_eV": -3.18, "conduction_offset_eV": 0.05, "work_of_separation_J_per_m2": 1.59, "shortest_distance_across_A": 1.76, "interface_dipole_eV": -1.39, "alignment": "between types I and II, as the two conduction edges are nearly level"}, "standard_errors": {}, "definitions": {"valence_offset_eV": "The film's valence edge less the substrate's.", "conduction_offset_eV": "The film's conduction edge less the substrate's.", "work_of_separation_J_per_m2": "The energy to part the interface into two relaxed slabs, with the film still strained.", "shortest_distance_across_A": "The shortest distance between an atom of the substrate and one of the film.", "interface_dipole_eV": "How far joining raises the film's levels against the substrate's, from where a common vacuum level puts them."}, "search": ["the learned potential PET-MAD, with D3's dispersion, relaxed 64 placings of 2 pairs of endings, and has a work of separation of 1.60 J/m² for this one", "AlInAs₂ ends, before relaxing and in one cell of its face, in AlInAs₂, AlInAs₂ at 2.2 Å", "Ca₃WO₆ ends, before relaxing and in one cell of its face, in O₂, O at 0.5 Å, Ca₃W at 1.2 Å, O₂ at 2.0 Å", "AlInAs₂'s indices are on its ordered cell's axes, and its (112) is the (110) face of its parent zincblende"], "other_endings": ["in the same DFT with Ca₃WO₆ ending in O, O₂ at 0.8 Å, Ca₃W at 1.6 Å, O₂ at 2.3 Å (the cut goes through a plane of O₂, and leaves it partly filled, with O), which ranks 0.42 J/m² behind: valence offset −2.71 eV, conduction offset +0.51 eV, dipole −0.66 eV and work of separation 1.15 J/m², with a bare ionisation energy of 7.40 eV for Ca₃WO₆ and O–Al nearest across (its joined cell's furthest atom, of In, moved 0.70 Å)"], "bonding": "shortest distance across 1.76 Å (O–Al, the film's atom first); contacts within 1.17 times their covalent radii and 0.7 Å of both atoms' shortest: O–Al 2.1 per nm² at 1.76 Å, O–In 2.1 per nm² at 2.27 Å, Ca–As 8.2 per nm² at 2.93–3.30 Å", "structure": {"cell_A": [[5.855, 0.0, 0.0], [0.0, 8.311, 0.0], [0.0, 0.0, 56.0]], "symbols": "As In Al As As In Al As As In Al As As In Al As As In Al As As In Al As As In Al As As In Al As As In Al As As In Al As As In Al As O O O Ca Ca W Ca O O O O O O Ca Ca W Ca O O O O O O Ca Ca W Ca O O O O O O Ca Ca W Ca O O O O O O Ca Ca W Ca O O O O O O Ca Ca W Ca O O O O O O Ca Ca W Ca O O O", "substrate_atoms": 44, "positions_from_the_learned_potential_A": [[4.31, 1.82, 7.53], [5.43, 4.05, 8.3], [5.42, 8.14, 8.34], [4.11, 6.2, 7.71], [1.46, 8.08, 9.86], [2.95, 1.93, 9.81], [2.93, 6.1, 9.87], [1.48, 4.1, 10.05], [4.37, 6.02, 11.9], [5.83, 8.2, 12.04], [5.84, 4.03, 12.03], [4.35, 2.05, 12.07], [1.46, 3.96, 13.99], [2.93, 6.12, 14.08], [2.93, 1.97, 14.08], [1.46, 8.29, 14.17], [4.39, 1.9, 16.07], [5.85, 4.06, 16.16], [0.0, 8.22, 16.16], [4.39, 6.23, 16.25], [1.46, 8.14, 18.15], [2.93, 2.0, 18.24], [2.93, 6.16, 18.24], [1.46, 4.17, 18.33], [4.39, 6.08, 20.23], [0.0, 8.25, 20.32], [5.85, 4.09, 20.32], [4.39, 2.11, 20.41], [1.46, 4.02, 22.3], [2.93, 6.19, 22.39], [2.93, 2.03, 22.39], [1.46, 0.04, 22.48], [4.4, 1.96, 24.36], [0.0, 4.14, 24.48], [5.85, 8.28, 24.46], [4.38, 6.3, 24.56], [1.47, 8.2, 26.43], [2.91, 2.07, 26.52], [2.95, 6.21, 26.58], [1.48, 4.24, 26.62], [4.23, 6.09, 28.65], [5.66, 8.31, 28.43], [5.76, 4.16, 28.51], [4.26, 2.2, 28.73], [4.52, 4.58, 48.42], [3.57, 8.02, 48.47], [2.52, 2.04, 47.65], [5.31, 6.48, 47.67], [2.47, 4.46, 47.65], [2.32, 0.21, 47.28], [4.95, 2.61, 47.6], [1.84, 6.63, 47.01], [0.43, 0.52, 47.11], [0.57, 3.87, 46.29], [3.13, 0.36, 45.66], [3.71, 3.78, 45.74], [4.95, 6.14, 45.41], [2.03, 2.44, 44.9], [5.3, 0.18, 44.84], [5.3, 4.33, 44.84], [2.66, 6.42, 44.69], [5.59, 2.46, 44.23], [1.05, 4.89, 43.88], [1.28, 8.0, 43.63], [4.27, 4.7, 43.25], [3.97, 7.84, 43.01], [2.68, 1.97, 42.72], [5.64, 6.31, 42.22], [2.36, 4.3, 42.11], [2.36, 0.15, 42.11], [4.94, 2.29, 41.99], [2.04, 6.64, 41.49], [0.76, 0.76, 41.2], [0.46, 3.9, 40.96], [3.38, 0.56, 40.54], [3.69, 3.71, 40.3], [4.97, 6.14, 40.01], [2.01, 2.17, 39.51], [5.29, 0.16, 39.4], [5.29, 4.32, 39.4], [2.71, 6.46, 39.28], [5.61, 2.49, 38.78], [1.04, 4.93, 38.49], [1.34, 8.07, 38.25], [4.27, 4.73, 37.83], [3.97, 7.88, 37.59], [2.68, 2.0, 37.3], [5.64, 6.35, 36.8], [2.36, 4.33, 36.69], [2.36, 0.18, 36.69], [4.94, 2.33, 36.57], [2.04, 6.67, 36.07], [0.76, 0.79, 35.78], [0.46, 3.93, 35.53], [3.44, 0.68, 35.18], [3.63, 3.84, 34.82], [5.02, 6.15, 34.46], [2.01, 2.24, 34.13], [5.27, 0.14, 34.02], [5.32, 4.28, 33.94], [2.68, 6.07, 33.86], [5.55, 2.41, 33.47], [1.07, 4.68, 33.01], [1.6, 8.2, 33.2], [4.35, 4.65, 32.33], [4.24, 0.03, 31.83], [2.28, 2.0, 31.78], [5.83, 6.08, 31.25], [2.71, 4.21, 30.85], [2.4, 0.08, 31.58], [5.8, 2.21, 31.21], [2.31, 6.53, 31.4], [1.01, 0.21, 30.31], [0.62, 4.17, 30.11]], "relaxed_positions_A": [[4.31, 1.82, 7.53], [5.43, 4.05, 8.3], [5.42, 8.14, 8.34], [4.11, 6.2, 7.71], [1.46, 8.08, 9.86], [2.95, 1.93, 9.81], [2.93, 6.1, 9.87], [1.48, 4.1, 10.05], [4.37, 6.02, 11.9], [5.83, 8.2, 12.04], [5.84, 4.03, 12.03], [4.35, 2.05, 12.07], [1.46, 3.96, 13.99], [2.93, 6.12, 14.08], [2.93, 1.97, 14.08], [1.46, 8.29, 14.17], [4.39, 1.9, 16.07], [5.85, 4.06, 16.16], [0.0, 8.22, 16.16], [4.39, 6.23, 16.25], [1.46, 8.14, 18.15], [2.93, 2.0, 18.24], [2.93, 6.16, 18.24], [1.46, 4.17, 18.33], [4.39, 6.08, 20.23], [0.0, 8.25, 20.32], [5.85, 4.09, 20.32], [4.39, 2.11, 20.41], [1.46, 4.02, 22.3], [2.93, 6.19, 22.39], [2.93, 2.03, 22.39], [1.46, 0.04, 22.48], [4.39, 1.95, 24.38], [-0.0, 4.13, 24.47], [5.85, 8.27, 24.46], [4.38, 6.29, 24.56], [1.46, 8.18, 26.45], [2.89, 2.06, 26.53], [2.95, 6.2, 26.59], [1.47, 4.24, 26.63], [4.21, 6.1, 28.68], [5.65, 8.3, 28.43], [5.75, 4.16, 28.53], [4.24, 2.19, 28.75], [4.54, 4.57, 48.44], [3.59, 8.01, 48.49], [2.54, 2.03, 47.68], [5.33, 6.47, 47.69], [2.49, 4.44, 47.67], [2.35, 0.2, 47.31], [4.98, 2.6, 47.62], [1.86, 6.62, 47.03], [0.45, 0.5, 47.13], [0.59, 3.86, 46.31], [3.15, 0.35, 45.68], [3.73, 3.77, 45.76], [4.98, 6.13, 45.43], [2.06, 2.43, 44.93], [5.32, 0.17, 44.86], [5.32, 4.32, 44.86], [2.68, 6.41, 44.71], [5.62, 2.45, 44.25], [1.07, 4.88, 43.9], [1.3, 7.99, 43.65], [4.29, 4.69, 43.27], [3.99, 7.83, 43.04], [2.71, 1.95, 42.74], [5.66, 6.3, 42.24], [2.38, 4.29, 42.13], [2.38, 0.13, 42.13], [4.96, 2.28, 42.01], [2.06, 6.62, 41.51], [0.78, 0.74, 41.22], [0.48, 3.89, 40.98], [3.4, 0.55, 40.57], [3.71, 3.7, 40.32], [4.99, 6.12, 40.03], [2.03, 2.16, 39.53], [5.31, 0.15, 39.42], [5.31, 4.31, 39.42], [2.74, 6.45, 39.3], [5.63, 2.48, 38.8], [1.06, 4.92, 38.51], [1.36, 8.06, 38.27], [4.29, 4.72, 37.85], [3.99, 7.87, 37.61], [2.71, 1.99, 37.32], [5.66, 6.34, 36.82], [2.38, 4.32, 36.71], [2.38, 0.17, 36.71], [4.96, 2.31, 36.59], [2.06, 6.66, 36.09], [0.78, 0.78, 35.8], [0.48, 3.92, 35.56], [3.47, 0.66, 35.21], [3.65, 3.82, 34.87], [5.04, 6.14, 34.5], [2.04, 2.22, 34.15], [5.29, 0.12, 34.03], [5.33, 4.26, 33.95], [2.7, 6.06, 33.87], [5.56, 2.4, 33.49], [1.08, 4.67, 33.03], [1.62, 8.2, 33.21], [4.35, 4.66, 32.37], [4.27, 0.01, 31.85], [2.29, 1.98, 31.81], [5.84, 6.08, 31.24], [2.71, 4.2, 30.87], [2.43, 0.06, 31.59], [5.82, 2.19, 31.21], [2.32, 6.52, 31.43], [1.05, 0.19, 30.32], [0.62, 4.16, 30.13]], "largest_force_eV_per_A": 0.043}, "run_times": ["structure search with the learned potential PET-MAD and D3 (114 atoms): 495 s on 16 vCPUs (AMD EPYC).", "r²SCAN+rVV10 potentials and edges of a bulk crystal in our DFT code, 2 runs (4 to 20 atoms): 4 to 10 s each on 16 vCPUs (AMD EPYC, Intel Xeon).", "HSE06 band edges of a bulk crystal in our DFT code (4 atoms): 7 s on 16 vCPUs (AMD EPYC).", "HSE06 band edges of a bulk crystal in our DFT code (20 atoms): 14 s on 60 vCPUs (Intel Xeon).", "r²SCAN+rVV10 relaxation of a slab in our DFT code, 5 runs (44 to 114 atoms): 54 to 495 s each on 16 vCPUs (AMD EPYC).", "r²SCAN+rVV10 single point of a slab in our DFT code, 5 runs (44 to 114 atoms): 42 to 220 s each on 16 vCPUs (AMD EPYC)."]}